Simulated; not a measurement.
{"capacitor": "A film of monoclinic (P2₁/c) Hf₀.₅Zr₀.₅O₂ (001), 8 cation planes thick, at the polar bulk's lattice, between Rh(110) electrodes", "model": "It's a periodic stack at 0 K, which starts as one domain with abrupt, coherent interfaces, though the search may move their outermost anions. One slab of the electrode joins the film's top to the next image's bottom, which shorts the capacitor. The cell's area is 79.2 Å², each plane has 6 of the film's cations, and the electrodes are strained onto it. The alloy is one ordered arrangement, with the same composition in every layer, so its gap can differ from a random alloy's. Below, the bulk is a crystal that is held at the film's lattice in the plane, and relaxed across it. Unless a change is named, the film starts stoichiometric, with each face ending in half of a plane of O, one for each outermost cation. Its twofold axis lies in the plane, along the polar bulk's long axis, and is listed first. Polarisation is counted from the cubic fluorite's, with every O kept between its two planes of cations.", "method": "Plane-wave PAW DFT in VASP 6.6.1 at 520 eV, with 2 irreducible k-points, Gaussian smearing of 0.15 eV and no spin. For each face the learned potential PET-MAD proposed structures, from a basin-hopping search of the registry and the outermost atoms' places, at one orientation of the electrode. Where it found several low ones, they were ranked by three DFT steps each, in a film of 6 cation planes whose middle was held as in the bulk. The whole stack's atoms and its third cell vector were then relaxed in r²SCAN+rVV10, with PET-MAD proposing the steps. Every other method is a single point on that structure. A barrier is the distance from the Fermi level to the film's band edge, extrapolated to its outermost cations along the straight line of the electrostatic potential at its middle's atoms, whose slope is the field. In a polar (001) fluorite that line is fitted with a tail from each face, which falls to 31% a plane, so its field is the one that the middle would have without the faces' distortions. r²SCAN+rVV10's edges are those of a crystal that repeats the film's middle, on a Γ-centred mesh and without spin–orbit coupling. Each other method's edges are those, moved by its difference from r²SCAN+rVV10 in the bulk. r²SCAN+rVV10, PBEsol, LDA and RPBE, whose gaps are too small, are each self-consistent in the whole stack, as is TASK, whose gap is wider. The values with HSE06's edges keep r²SCAN+rVV10's potential and Fermi level in the stack. The polarisation is the Berry phase of the crystal that repeats the middle, and the displacement field adds the electrons' response to the film's field, by PBEsol's optical permittivity. A layer's offset is null where it lacks a fifth or more of the bulk's anions. A contact is a pair within 1.2 times the sum of its covalent radii, and isn't a bond where anions lie between two metals.", "known_errors": "These ideal interfaces miss our marks against measured ones, which are rough, oxidised and full of defects. Our 52 barriers with HSE06's edges are a mean of 0.6 eV (28%) off, counting three that we couldn't calculate as wholly wrong, and their changes between electrodes 0.47 eV (94%), with 71% of signs right. In GaN the Fermi level always came out too near the valence band, by up to 1.2 eV. In our own tests, HSE06 in the whole stack differed from its edges alone by a mean of 0.15 eV, and by up to 0.7 (25%). An electrode twice as thick moved two stacks' barriers by up to 0.07 eV (3%), and Quantum ESPRESSO matched VASP's PBEsol barriers to a mean of 0.01 eV (under 1%). These energies have no measured values to be checked against. Faces of nearly the same energy can have very different barriers, and the search can miss a lower one. Between HfO₂, Hf₀.₅Zr₀.₅O₂ and ZrO₂ on one electrode, beyond the usual shift between those films, 30% of the barriers differed by over 0.25 eV (14% of their mean), and the worst by 2.5 eV, which can reverse the change on switching. So such a difference may come from the face that was found, and not from the film or electrode.", "numerical_checks": "The relaxation took 5 DFT points, and left a largest force of 0.028 eV/Å. A single point with spin ended with no moment over 0.05 µB. A finer k-mesh moves PBEsol's barriers by up to 0.001 eV (0.0% of its gap), and the voltage across the film from -0.032 to -0.031 V (by 2%).", "the_film's_bulk": {"lattice": "held at the film's in the plane", "atoms_in_its_cell": 12, "that_cell's_r²SCAN+rVV10_edges_A": [5.245, 5.035, 5.249], "angles_deg": [98.6, 90.1, 90.0], "gaps_eV": {"r²SCAN+rVV10": 4.38, "PBEsol": 3.82, "LDA": 3.76, "RPBE": 3.95, "TASK": 5.17, "HSE06": 5.48}, "the_polar_phase's_r²SCAN+rVV10_polarisation_across_the_film_uC_per_cm2": 54.7, "its_PBEsol_optical_permittivity": 5.22}, "the_electrodes": {"crystal": "fcc Rh", "face": "Rh(110)", "r²SCAN+rVV10_bulk_a_b_c_A": [3.795, 3.795, 3.795], "principal_strains_to_fit_the_film_percent": [-0.5, -2.3], "atomic_planes": 7, "atoms_in_its_first_plane": {"Rh": 8}}, "against_the_polar_film": {"about": "Both capacitors have the same atoms and the polar bulk's lattice in the plane, and each has its own lowest interfaces.", "this_film": "It stays monoclinic.", "the_polar_film": "It stays polar, with 107% of the bulk's polarisation across its middle.", "energy_over_the_polar_capacitor_meV_per_formula_unit": {"r²SCAN+rVV10": -31.0, "PBEsol": -48.0, "LDA": -31.0, "RPBE": -105.0, "the_methods_agree_in_sign": "yes", "PBEsol_on_a_finer_k-mesh": -49.0}, "the_same_for_the_bulk_crystals_in_that_plane_meV_per_formula_unit": {"r²SCAN+rVV10": -34.0, "PBEsol": -49.0, "LDA": -41.0, "RPBE": -74.0}, "what_the_two_interfaces_and_the_field_add_to_that_difference_J_per_m2": {"r²SCAN+rVV10": 0.03, "PBEsol": 0.01, "LDA": 0.1, "RPBE": -0.3}}, "the_film": {"outcome": "It stays monoclinic.", "between_the_outermost_cation_planes_A": 18.35, "barriers_at_the_bottom_and_top_eV": {"HSE06's edges on r²SCAN+rVV10's line-up": {"for_electrons": [1.88, 1.84], "for_holes": [3.57, 3.61]}, "r²SCAN+rVV10": {"for_electrons": [1.48, 1.45], "for_holes": [2.86, 2.9]}, "PBEsol": {"for_electrons": [1.24, 1.21], "for_holes": [2.54, 2.57]}, "LDA": {"for_electrons": [1.19, 1.16], "for_holes": [2.54, 2.57]}, "RPBE": {"for_electrons": [1.33, 1.3], "for_holes": [2.59, 2.62]}, "TASK": {"for_electrons": [1.87, 1.83], "for_holes": [3.26, 3.31]}, "PBEsol_on_a_finer_k-mesh": {"for_electrons": [1.24, 1.21], "for_holes": [2.54, 2.57]}}, "upward_field_in_the_film_MV_per_cm": {"r²SCAN+rVV10": -0.2, "PBEsol": -0.2, "LDA": -0.2, "RPBE": -0.2, "TASK": -0.2}, "r²SCAN+rVV10_in_the_middle": {"upward_polarisation_of_its_structure_at_no_field_uC_per_cm2": -0.2, "upward_displacement_field_uC_per_cm2": -0.3, "strain_across_the_film_percent": 0.5}, "r²SCAN+rVV10_cation_planes_from_the_bottom": {"height_A": [0.0, 2.64, 5.25, 7.87, 10.47, 13.09, 15.71, 18.35], "cations'_offset_above_their_layer's_anions_A": [null, 0.0, -0.01, 0.0, 0.0, 0.0, -0.01, null], "that_offset_in_the_bulk_A": [0.0, 0.0, 0.0, 0.0, 0.0, 0.0, 0.0, 0.0], "states_at_the_Fermi_level_per_eV_and_cation": [0.081, 0.0036, 0.00025, 1.1e-05, 1e-05, 0.00022, 0.0035, 0.075], "cations'_mean_Bader_charge_e": [2.51, 2.66, 2.66, 2.66, 2.66, 2.66, 2.66, 2.52]}, "r²SCAN+rVV10_interfaces": {"bottom": {"outermost_cations_to_the_electrode's_first_plane_A": 2.6, "that_plane's_buckling_A": 0.22, "outermost_non-metals'_heights_beyond_those_cations_A": {"O": [0.51, 0.61, 0.69, 0.88, 0.92, 1.16]}, "contacts_from_the_film_to_the_electrode": [{"pair": "O–Rh", "per_nm2": 8.8, "shortest_and_mean_A": [1.97, 2.12]}, {"pair": "Hf–Rh", "per_nm2": 11.4, "shortest_and_mean_A": [2.79, 3.19]}, {"pair": "Zr–Rh", "per_nm2": 10.1, "shortest_and_mean_A": [3.03, 3.34]}], "Bader_charge_of_the_electrode's_nearer_half_e_per_nm2": 0.03, "outermost_non-metals'_mean_Bader_charges_e": {"O": -1.2}, "search": "PET-MAD relaxed 192 structures, and DFT tried 4. In J/m² over the chosen one they had 0.02, 0.01, 0.00, 0.05 in r²SCAN+rVV10, roughly, and -0.02, -0.02, 0.00, 0.04 on PET-MAD."}, "top": {"outermost_cations_to_the_electrode's_first_plane_A": 2.63, "that_plane's_buckling_A": 0.17, "outermost_non-metals'_heights_beyond_those_cations_A": {"O": [0.5, 0.64, 0.75, 0.84, 0.99, 1.07]}, "contacts_from_the_film_to_the_electrode": [{"pair": "O–Rh", "per_nm2": 7.6, "shortest_and_mean_A": [1.96, 2.07]}, {"pair": "Hf–Rh", "per_nm2": 11.4, "shortest_and_mean_A": [2.82, 3.23]}, {"pair": "Zr–Rh", "per_nm2": 7.6, "shortest_and_mean_A": [3.06, 3.24]}], "Bader_charge_of_the_electrode's_nearer_half_e_per_nm2": 0.06, "outermost_non-metals'_mean_Bader_charges_e": {"O": -1.2}, "search": "PET-MAD relaxed 192 structures, and DFT tried 4. In J/m² over the chosen one they had 0.00, 0.04, 0.04, 0.04 in r²SCAN+rVV10, roughly, and 0.00, 0.06, 0.07, 0.08 on PET-MAD."}}, "r²SCAN+rVV10_structure": {"formula": "O96Hf24Zr24Rh56", "cell_A": [[5.245, 0.0, 0.0], [0.005, 15.105, 0.0], [1.869, -3.305, 31.593]], "only_these_atoms_are_printed": "those from 0.7 Å inside the outermost cations' planes to 3.7 Å outside", "atoms_x_y_z_A": "Rh 1.69 10.64 -2.68; Rh 1.72 6.91 -2.67; Rh 1.70 14.50 -2.62; Rh 4.29 14.41 -2.61; Rh 4.29 10.64 -2.61; Rh 1.64 2.92 -2.57; Rh 4.28 2.99 -2.57; Rh 4.36 6.93 -2.46; O 1.56 1.19 -1.16; O 1.73 6.03 -0.92; O 1.38 11.40 -0.88; O 4.26 13.55 -0.69; O 4.51 8.12 -0.61; O 4.37 3.29 -0.51; Hf 0.25 15.08 -0.15; Hf 0.20 4.99 -0.15; Hf 0.17 9.94 -0.15; Zr 2.87 12.30 0.10; Zr 2.78 2.24 0.16; Zr 2.87 7.26 0.19; O 1.73 8.87 0.51; O 1.63 13.86 0.56; O 1.59 3.79 0.61; O 3.61 0.68 17.73; O 3.55 10.71 17.79; O 3.52 5.64 17.84; Zr 2.40 12.30 18.18; Zr 2.38 7.25 18.20; Zr 2.31 2.17 18.26; Hf 4.95 14.54 18.45; Hf 5.00 9.56 18.50; Hf 5.05 4.53 18.51; O 0.78 11.31 18.85; O 0.78 6.29 18.99; O 1.00 0.88 19.10; O 3.86 3.04 19.19; O 3.67 8.33 19.34; O 3.57 13.42 19.42; Rh 0.92 7.28 20.89; Rh 0.93 11.11 20.93; Rh 0.94 3.57 20.95; Rh 0.95 14.95 20.96; Rh 3.56 11.14 20.99; Rh 3.54 14.83 20.99; Rh 3.55 7.29 21.04; Rh 3.54 3.55 21.06"}}, "run_times": ["r²SCAN+rVV10 relaxation of the film's bulk crystal in VASP, 2 runs (12 atoms): 974 to 2,274 s each on 32 vCPUs (AMD EPYC).", "r²SCAN+rVV10, PBEsol, LDA, RPBE, TASK band edges of the film's bulk crystal in VASP, 2 runs (12 atoms): 110 to 133 s each on 32 vCPUs (AMD EPYC).", "HSE06 band edges of the film's bulk crystal in VASP, 2 runs (12 atoms): 2,856 to 3,068 s each on 32 vCPUs (AMD EPYC).", "r²SCAN+rVV10 Berry phases and PBEsol optical permittivity of the film's bulk crystal in VASP (12 atoms): 1,084 s on 32 vCPUs (AMD EPYC).", "r²SCAN+rVV10 relaxation of an electrode's bulk crystal in VASP (4 atoms): 387 s on 16 vCPUs (AMD EPYC).", "search for an interface's structure with the learned potential PET-MAD, 4 runs (128 atoms): 735 to 1,085 s each on 32 vCPUs (AMD EPYC, Intel Xeon).", "first relaxation of a capacitor with the learned potential PET-MAD, 16 runs (164 to 200 atoms): 16 to 29 s each on 8 vCPUs (AMD EPYC, Intel Xeon).", "r²SCAN+rVV10 relaxation of a capacitor in VASP, with steps from PET-MAD, 16 runs (164 to 200 atoms): 1,764 to 7,164 s each on 32 vCPUs (AMD EPYC, Intel Xeon).", "r²SCAN+rVV10 single point of a capacitor in VASP, with Bader charges by critic2, 2 runs (200 atoms): 2,337 to 2,471 s each on 32 vCPUs (Intel Xeon).", "PBEsol, LDA, RPBE single points of a capacitor in VASP, 2 runs (200 atoms): 1,972 to 2,343 s each on 32 vCPUs (AMD EPYC, Intel Xeon).", "PBEsol single point of a capacitor in VASP, 2 runs (200 atoms): 1,130 to 1,450 s each on 32 vCPUs (Intel Xeon).", "r²SCAN+rVV10 single point of a capacitor with spin in VASP, 2 runs (200 atoms): 4,122 to 4,934 s each on 32 vCPUs (AMD EPYC, Intel Xeon).", "TASK single point of a capacitor in VASP, 2 runs (200 atoms): 1,803 to 2,529 s each on 32 vCPUs (AMD EPYC).", "r²SCAN+rVV10 band edges and Berry phase of a crystal that repeats the film's middle in VASP, 2 runs (12 atoms): 90 to 104 s each on 32 vCPUs (AMD EPYC)."]}